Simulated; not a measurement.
{"series": "Local modes of an atom on a site of Si in hafnon, HfSiO₄", "what_changes": "the atom, with its charge", "about": "These values are gathered from the members' own records, and the series may have further members that aren't given here. A pair of members is compared in the methods that have both. The methods disagree on it if two put it in opposite orders, each by more than any stated margin, and it's otherwise too close to tell if one is within that margin. Signs are counted likewise. A percentage is null where the mean size is within the margin. Agreement between methods doesn't show that they're right.", "quantities": [{"quantity": "the harmonic wavenumber of the highest local vibrational mode of the defect's light atoms and their neighbours, in cm⁻¹", "methods_and_checks": ["Plane-wave PAW DFT in VASP, by finite displacements, in cells of 64 to 224 sites. Each method relaxes the defect itself, on one fixed lattice. A mode counts as local only outside the host's phonon bands, so a defect with none may still vibrate faster than one whose mode lies in a gap between them. Another method's value is for the mode that is highest in r²SCAN, though it may not be that method's own highest. It's r²SCAN's value times their ratio, which may be from a smaller cell or fewer k-points. A small v is a vacancy. For modes of heavier atoms, r²SCAN passed a check against 45 measured lines in semiconductors, with none in an oxide. It found no mode for one. Its harmonic values of the rest were 2.0% off on average and 9% at worst, and its changes between defects in one host were 8% off, with the right sign in 269 of the 270 that were over 3%. HSE06 was about 2% off, and PBEsol and RPBE 3 to 4% too low."], "members": [{"member": "B_Si(-1)", "note": "In r²SCAN it lies in the gap between the host's phonon bands, from 681 to 877 cm⁻¹. The light atom with the largest share is B (78%), which is nearest to O at 1.51 Å and O at 1.51 Å.", "r²SCAN": 817.0, "HSE06": 836.0, "PBEsol": 822.0, "RPBE": 826.0}, {"member": "Al_Si(-1)", "note": "In r²SCAN it lies in the gap between the host's phonon bands, from 681 to 877 cm⁻¹. The light atom with the largest share is Al (19%), which is nearest to O at 1.73 Å and O at 1.73 Å.", "r²SCAN": 832.0, "HSE06": 823.0, "PBEsol": 818.0, "RPBE": 834.0}, {"member": "P_Si(+1)", "note": "In r²SCAN it lies 2% above the host's phonon bands, but so near them that the longest longitudinal optical waves, which the cell lacks, may reach it. The light atom with the largest share is P (29%), which is nearest to O at 1.54 Å and O at 1.54 Å.", "r²SCAN": 1137.0, "HSE06": 1148.0, "PBEsol": 1116.0, "RPBE": 1126.0}, {"member": "P_Si(-1)", "note": "In r²SCAN no such mode was found."}], "agreement": {"margin": 10.0, "all methods": {"on_each_member's_sign": {"agree": 3, "disagree": 0}, "on_each_pair's_order": {"agree": 2, "disagree": 1}}, "HSE06 against r²SCAN": {"on_each_member's_sign": {"agree": 3, "disagree": 0}, "on_each_pair's_order": {"agree": 2, "disagree": 1}, "mean_difference": 7.0, "mean_absolute_difference_as_percent_of_the_mean_size": 1.4, "mean_absolute_difference_in_changes_between_members_as_percent_of_their_mean_size": 8.8}, "PBEsol against r²SCAN": {"on_each_member's_sign": {"agree": 3, "disagree": 0}, "on_each_pair's_order": {"agree": 2, "disagree": 0, "too_close_to_tell": 1}, "mean_difference": -10.0, "mean_absolute_difference_as_percent_of_the_mean_size": 1.4, "mean_absolute_difference_in_changes_between_members_as_percent_of_their_mean_size": 8.1}, "RPBE against r²SCAN": {"on_each_member's_sign": {"agree": 3, "disagree": 0}, "on_each_pair's_order": {"agree": 2, "disagree": 0, "too_close_to_tell": 1}, "mean_difference": 0.0, "mean_absolute_difference_as_percent_of_the_mean_size": 0.8, "mean_absolute_difference_in_changes_between_members_as_percent_of_their_mean_size": 6.2}}}]}